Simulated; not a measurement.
{"formula": "BaNb3S6", "space_group": "P6_3/mcm", "property": "orbital make-up of the electronic states", "method": {"name": "r²SCAN, with Löwdin's projections of the states", "program": "our DFT code", "known_error": "In our tests on 61 crystals, our DFT code and VASP agreed within 0.05 eV on a centre and 1 point on a share nine times in ten, but another choice of orbitals often changes a share by 10 to 60% of itself, and typically moves a centre by 0.1 eV, or by 0.3 for an early metal's d and 0.7 for a metal's p."}, "notes": ["Our DFT code projects the states on free atoms' orbitals, made orthogonal by Löwdin's method, and our own script averages over energy, so counts and shares are approximate.", "A shell's centre is the mean energy of the middle 80% of its filled states, over all its element's atoms, and its marks are the means around their 10% and 90% points. Its count includes its share of the bonds, so a formally empty shell has one too.", "Energies are from the Fermi level, and states are counted down to −17 eV. A shell may have gaps between its marks, so its centre is a mean and needn't be a level. Weight in a distant band can pull a mark far out, and the centre too.", "Densities of states are of both spins, and are converged to about 5%, except beside narrow peaks and in dips. Those at the Fermi level are averaged over about 0.1 eV, so beside a steep edge they take in its tail.", "The rest of the states lies in shells that aren't named, such as most elements' outer s, or in no orbital, as between the atoms. Most metals' empty p shells aren't projected on, so their neighbours' counts and shares take in part of that weight.", "The empty d shell of Ba is projected on for the shares, and not for the counts.", "The d shell of Ba is wide enough to take in part of the neighbours' states, so its weight at the Fermi level can be too high.", "These states are calculated without spin–orbit coupling, which would split Ba 5p."], "values": {"filled_shells": {"Ba 5p": {"electrons_per_atom": 6.0, "centre_eV": -13.63, "lower_mark_eV": -14.3, "upper_mark_eV": -12.7}, "Nb 4d": {"electrons_per_atom": 4.1, "centre_eV": null, "lower_mark_eV": null, "upper_mark_eV": -0.3}, "S 3p": {"electrons_per_atom": 4.6, "centre_eV": -3.57, "lower_mark_eV": -5.4, "upper_mark_eV": -2.0}}, "states_at_the_fermi_level_per_eV_per_atom": 0.37, "mean_states_per_eV_per_atom_in_ranges_from_the_fermi_level": {"−1.5 to 0 eV": 0.33, "−0.3 to 0 eV": 0.46, "0 to 0.3 eV": 0.28, "0 to 1.5 eV": 0.067}, "shares_at_the_fermi_level_percent": {"Nb 4d": 77, "S 3p": 15, "Ba 5d": 3, "the rest": 5}, "states_at_the_fermi_level_per_eV_per_atom_of_its_element": {"Ba 5d": 0.098, "Nb 4d": 0.95, "S 3p": 0.092}}, "structure": {"cell": {"a": 5.856, "c": 15.876}, "sites": [["Ba", "2b", 0, 0, 0], ["Nb", "2a", 0, 0, 0.25], ["Nb", "4c", "1/3", "2/3", 0.25], ["S", "12k", 0.3361, 0, 0.1528]], "relaxed_in": "r²SCAN", "starting_structure": "a guess, made by putting other elements into another crystal's structure, and relaxing or resizing it with learned potentials"}, "ground_state": {"method": "r²SCAN", "program": "our DFT code", "energy_above_hull_meV_per_atom": 0, "magnetic_order": "none"}, "notes_on_the_results": {"notes": ["Part of Nb 4d lies far down, among the s bands, which pull its lower mark down to −8.9 eV, and can pull its centre too, which comes out at −2.95 eV, so neither is given as a value.", "Within 1.5 eV of the Fermi level the density of states, per eV and atom and averaged over about 0.1 eV, is highest (1.15) at −0.50 eV. It stays above half of that from −0.62 to −0.28 eV. Unaveraged, it is under 0.002, as in a gap or a very light band, from about +0.64 to +1.69 eV."]}, "run_times": {"this_property": ["Our DFT code, r²SCAN single point with density of states, 2 runs (20 atoms, 147 k-points, 845-point k-mesh for the density of states): 32 s each on 16 vCPUs (AMD EPYC).", "Of these, the runs added for the analysis of the shells (methods run: r²SCAN) used 8.5 vCPU-minutes.", "Of these, the runs added for the analysis of the Fermi level (methods run: r²SCAN) used 8.5 vCPU-minutes.", "A calculation may also rest on runs that weren't added for it."]}}